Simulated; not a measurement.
{"property": "wetting of a surface by a metal: the energies of its first pseudomorphic layers", "metal": "Ti", "substrate": "bare TiN(100)", "series": ["Whole layers on bare TiN(100), by the metal", "Whole layers of Ti, by the substrate"], "slab": "The slab was cut from the bulk crystal, with 8 atomic layers. The lowest 2 are held at the bulk's places. Its cell has 16 atoms. ", "method": "Plane-wave PAW DFT, with a dipole correction, a 16×16 k-mesh shifted off Γ and 0.15 eV of Gaussian smearing, from which the energies are extrapolated to none. r²SCAN+rVV10 (cutoff 510 eV) chose the structures. PBEsol (510 eV), rev-vdW-DF2 (510 eV) and RPBE (510 eV) relaxed those again wherever they give a value, with no wider search. All are on r²SCAN+rVV10's lattice. In the DFT code each final energy had a search for lower electronic states with collinear spins, which doesn't try every magnetic order. There is no spin–orbit, zero-point or thermal term, and no vibrations were calculated. The free atom is in each method's lowest state, which needn't be the real atom's.", "search": "Each layer has one atom in the face's smallest cell. It was relaxed from several symmetric places on each of the lowest stacks so far. Each method then relaxed the best again from a shifted start with no symmetry, while the other places may be saddles. The face's smallest cell allows nothing with a longer period, such as a slightly denser or looser layer, a dislocation, a ripple, or an alloy or antiferromagnetic order within a layer, any of which could lie lower. The clean face is unreconstructed too, which favours wetting where the real one reconstructs.", "definitions": "A layer's energy is the best stack's with it less the best without it, for each atom, over the unstrained bulk metal. If the first is negative, a whole layer is lower than large islands on this bare surface, so the metal wets it in equilibrium. If it's positive, this pseudomorphic layer alone doesn't wet.", "known_errors": "This method missed our own mark against measurements. In r²SCAN+rVV10 the first layer's sign gave the observed growth in 29 of 35 pairs, and wrongly said 'wets' in 1 and 'does not wet' in 5, while guessing that metals alone are wetted gets 29. Most of the latter misses are cobalt's. Real growth needn't be in equilibrium, and no nitride or carbide was among those pairs. On twelve of their own faces, metals' layers, which should be zero, were within 0.04 eV of it (about 1% of their cohesive energies). The smallest cell can hold a layer that isn't stable. ", "layers'_energies_over_the_bulk_metal_eV": {"layer 1": {"r²SCAN+rVV10": 0.08, "PBEsol": 0.15, "rev-vdW-DF2": 0.15, "RPBE": 0.29}, "layer 2": {"r²SCAN+rVV10": -0.2, "PBEsol": -0.21, "rev-vdW-DF2": -0.22, "RPBE": -0.22}, "layer 3": {"r²SCAN+rVV10": 0.12, "PBEsol": 0.11, "rev-vdW-DF2": 0.1, "RPBE": 0.11}}, "agreement_on_the_sign": {"layer 1": "all 4 methods agree", "layer 2": "all 4 methods agree", "layer 3": "all 4 methods agree"}, "first_layer's_change_of_the_surface_energy_J_per_m2": {"r²SCAN+rVV10": 0.15, "PBEsol": 0.27, "rev-vdW-DF2": 0.27, "RPBE": 0.53}, "first_layer's_binding_against_free_atoms_eV": {"r²SCAN+rVV10": 4.79, "PBEsol": 5.68, "rev-vdW-DF2": 5.23, "RPBE": 4.52}, "free_atom's_unpaired_electrons": {"r²SCAN+rVV10": 4.0, "PBEsol": 4.0, "rev-vdW-DF2": 3.5, "RPBE": 3.7}, "bulk_metal_cohesive_energy_eV": {"r²SCAN+rVV10": 4.88, "PBEsol": 5.82, "rev-vdW-DF2": 5.38, "RPBE": 4.81}, "in_r²SCAN+rVV10": {"surface_cell_ang": [[2.485, -1.657], [1.657, 2.485]], "bulk_metal": "hcp, with a = 2.928 Å and c = 4.625 Å", "principal_strains_of_the_layers_percent": {"against fcc (100) at the same volume per atom": [3.1, 3.1]}, "clean_slab": {"work_function_eV": 2.85}, "with 1 layer": {"neighbours_beneath_from_the_first_layer_up": ["1 N at 1.99 Å, and straight above N at a depth of 1.99 Å"], "top_layer's_other_places_over_this_one_eV": {"2 N at 2.36 Å and 2 Ti at 2.62 Å": 1.19}, "bader_charges_from_the_first_layer_up_e": [0.43], "Hirshfeld_moments_from_the_first_layer_up_muB": [1.11], "top_layer's_d_band_centre_within_-10_to_8_eV_of_the_Fermi_level_eV": 1.07, "work_function_eV": 3.97, "atoms_ang": ["Ti 0.000 0.000 2.000", "N 2.071 0.414 2.000", "N 0.000 0.000 4.112", "Ti 2.071 0.414 4.112", "Ti -0.001 0.001 6.222", "N 2.070 0.415 6.233", "N -0.001 0.001 8.318", "Ti 2.070 0.416 8.365", "Ti -0.002 0.002 10.434", "N 2.069 0.416 10.456", "N -0.002 0.002 12.564", "Ti 2.069 0.417 12.538", "Ti -0.003 0.003 14.706", "N 2.068 0.417 14.656", "Ti 2.068 0.418 16.723", "N -0.003 0.003 16.798", "Ti -0.004 0.004 18.792"]}, "with 2 layers": {"neighbours_beneath_from_the_first_layer_up": ["1 N at 2.05 Å, and straight above N at a depth of 2.05 Å", "4 Ti at 2.77 Å, and straight above Ti at a depth of 3.98 Å"], "Hirshfeld_moments_from_the_first_layer_up_muB": [-0.19, 0.69], "top_layer's_d_band_centre_within_-10_to_8_eV_of_the_Fermi_level_eV": 1.11, "work_function_eV": 4.07, "atoms_ang": ["Ti 0.000 0.000 2.000", "N 2.071 0.414 2.000", "N 0.000 0.000 4.112", "Ti 2.071 0.414 4.112", "Ti 0.001 -0.001 6.231", "N 2.072 0.413 6.232", "N 0.002 -0.002 8.321", "Ti 2.073 0.412 8.365", "Ti 0.003 -0.003 10.428", "N 2.074 0.412 10.467", "N 0.004 -0.004 12.560", "Ti 2.075 0.410 12.561", "Ti 0.004 -0.005 14.706", "N 2.075 0.410 14.656", "Ti 2.076 0.409 16.697", "N 0.005 -0.005 16.833", "Ti 0.005 -0.006 18.884", "Ti 2.076 0.408 20.676"]}, "with 3 layers": {"neighbours_beneath_from_the_first_layer_up": ["1 N at 2.05 Å, and straight above N at a depth of 2.05 Å", "4 Ti at 2.84 Å, and straight above Ti at a depth of 4.07 Å", "4 Ti at 2.81 Å, and straight above Ti at a depth of 3.74 Å"], "Hirshfeld_moments_from_the_first_layer_up_muB": [0.3, 0.0, 0.99], "top_layer's_d_band_centre_within_-10_to_8_eV_of_the_Fermi_level_eV": 1.17, "work_function_eV": 4.04, "atoms_ang": ["Ti 0.000 0.000 2.000", "N 2.071 0.414 2.000", "N 0.000 0.000 4.112", "Ti 2.071 0.414 4.112", "Ti 0.000 0.000 6.231", "N 2.071 0.414 6.232", "N 0.000 0.000 8.322", "Ti 2.072 0.414 8.364", "Ti 0.001 -0.001 10.430", "N 2.072 0.414 10.465", "N 0.001 -0.001 12.561", "Ti 2.072 0.413 12.560", "Ti 0.001 -0.001 14.704", "N 2.072 0.413 14.660", "Ti 2.073 0.413 16.705", "N 0.001 -0.001 16.828", "Ti 0.002 -0.002 18.878", "Ti 2.074 0.412 20.771", "Ti 4.145 0.826 22.618"]}}, "run_times": ["r²SCAN+rVV10 relaxation of a clean slab (16 atoms): 395 s on 16 vCPUs (Intel Xeon).", "r²SCAN+rVV10 relaxation of whole layers, with the search for lower states, in the DFT code, 6 runs (17 to 19 atoms): 391 to 1,479 s each on 16 vCPUs (AMD EPYC, Intel Xeon).", "r²SCAN+rVV10 relaxation of whole layers from a shifted start, with no symmetry, in the DFT code, 7 runs (17 to 19 atoms): 134 to 845 s each on 16 vCPUs (AMD EPYC, Intel Xeon).", "PBEsol relaxation of a clean slab (16 atoms): 13 s on 16 vCPUs (AMD EPYC).", "PBEsol relaxation of whole layers, with the search for lower states, in the DFT code, 3 runs (17 to 19 atoms): 230 to 442 s each on 16 vCPUs (AMD EPYC, Intel Xeon).", "PBEsol relaxation of whole layers from a shifted start, with no symmetry, in the DFT code, 3 runs (17 to 19 atoms): 102 to 429 s each on 16 vCPUs (AMD EPYC, Intel Xeon).", "rev-vdW-DF2 relaxation of a clean slab (16 atoms): 37 s on 16 vCPUs (Intel Xeon).", "rev-vdW-DF2 relaxation of whole layers, with the search for lower states, in the DFT code, 3 runs (17 to 19 atoms): 240 to 531 s each on 16 vCPUs (AMD EPYC, Intel Xeon).", "rev-vdW-DF2 relaxation of whole layers from a shifted start, with no symmetry, in the DFT code, 3 runs (17 to 19 atoms): 125 to 188 s each on 16 vCPUs (AMD EPYC, Intel Xeon).", "RPBE relaxation of a clean slab (16 atoms): 23 s on 16 vCPUs (AMD EPYC).", "RPBE relaxation of whole layers, with the search for lower states, in the DFT code, 3 runs (17 to 19 atoms): 218 to 464 s each on 16 vCPUs (AMD EPYC, Intel Xeon).", "RPBE relaxation of whole layers from a shifted start, with no symmetry, in the DFT code, 3 runs (17 to 19 atoms): 139 to 193 s each on 16 vCPUs (AMD EPYC, Intel Xeon).", "r²SCAN+rVV10 single point of a clean slab, with the search for lower states, in the DFT code (16 atoms): 161 s on 16 vCPUs (AMD EPYC).", "r²SCAN+rVV10 states of a free atom in the DFT code (1 atoms): 75 s on 8 vCPUs (AMD EPYC).", "r²SCAN+rVV10 relaxation of a bulk metal in the DFT code (2 atoms): 17 s on 8 vCPUs (AMD EPYC).", "PBEsol single point of a clean slab, with the search for lower states, in the DFT code (16 atoms): 175 s on 16 vCPUs (Intel Xeon).", "PBEsol states of a free atom in the DFT code (1 atoms): 69 s on 8 vCPUs (AMD EPYC).", "PBEsol relaxation of a bulk metal in the DFT code (2 atoms): 9 s on 8 vCPUs (AMD EPYC).", "rev-vdW-DF2 single point of a clean slab, with the search for lower states, in the DFT code (16 atoms): 163 s on 16 vCPUs (Intel Xeon).", "rev-vdW-DF2 states of a free atom in the DFT code (1 atoms): 124 s on 8 vCPUs (AMD EPYC).", "rev-vdW-DF2 relaxation of a bulk metal in the DFT code (2 atoms): 12 s on 8 vCPUs (AMD EPYC).", "RPBE single point of a clean slab, with the search for lower states, in the DFT code (16 atoms): 134 s on 16 vCPUs (AMD EPYC).", "RPBE states of a free atom in the DFT code (1 atoms): 61 s on 8 vCPUs (AMD EPYC).", "RPBE relaxation of a bulk metal in the DFT code (2 atoms): 9 s on 8 vCPUs (AMD EPYC)."]}